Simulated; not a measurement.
{"material": "amorphous As₃₉Ga₉Se₃₀.₂Te₂₁.₈", "family": "chalcogenide glasses", "design": {"Ge": 0, "As": 39, "Sb": 0, "Si": 0, "Ga": 9, "chalcogens": {"Se": 58, "Te": 42}}, "nominal_atomic_percent": {"As": 39, "Ga": 9, "Se": 30.16, "Te": 21.84}, "method": "One small cell of this glass, which a learned potential quenched from the melt. r²SCAN-D3 in the DFT code relaxed the atoms without spin, in a cell whose volume the potential had set, and HSE06 was run on the result. A gap lies between a cell's highest filled and lowest empty levels at Γ. The gap without tail states leaves about four orbitals per hundred atoms out of each band. The formation energy is from the elements' crystals, with no correction. The quench is many orders of magnitude faster than any real melt's, and the glass has no hydrogen or pores, so a deposited film may be denser or lighter. This composition may crystallise or unmix when it is really melted. In tests r²SCAN-D3 lowered the potential's resting cells by 20 to 75 meV/atom, so the potential's structures are approximate.", "check_against_measurements": "None of these values has been checked against measurements.", "atoms_in_the_cell": {"As": 31, "Ga": 7, "Se": 24, "Te": 17}, "shows_crystalline_order": false, "formation_energy_ev_per_atom": -0.074, "r2scan_gap_ev": 0.793, "r2scan_gap_without_tail_states_ev": 1.45, "hse06_gap_ev": 1.195, "hse06_gap_without_tail_states_ev": 1.881, "relaxation": {"converged": true, "steps": 42, "energy_change_ev": -3.109, "largest_force_left_ev_per_angstrom": 0.037}, "structure_from_the_learned_potential": {"cubic_cell_side_angstrom": 13.36, "positions_angstrom": {"As": [[11.763, 12.468, 11.306], [6.925, 7.365, 2.255], [4.892, 0.704, 1.195], [4.691, 8.928, 12.574], [13.114, 6.567, 4.44], [6.661, 2.208, 0.353], [10.228, 5.846, 11.916], [12.123, 10.028, 4.467], [4.828, 6.673, 10.1], [12.797, 10.703, 0.791], [0.015, 0.237, 9.741], [8.109, 1.949, 3.741], [3.243, 7.556, 3.725], [4.892, 12.579, 12.556], [3.173, 9.607, 5.188], [1.631, 1.527, 6.041], [7.194, 12.169, 6.664], [3.622, 0.007, 5.92], [0.668, 9.967, 2.85], [2.011, 6.415, 5.567], [5.618, 2.958, 6.468], [8.011, 2.427, 7.161], [2.84, 5.179, 10.166], [8.233, 5.285, 1.757], [1.666, 12.596, 3.043], [11.155, 5.674, 8.854], [10.181, 7.546, 7.516], [7.291, 11.766, 12.459], [0.015, 0.354, 4.502], [5.521, 9.261, 6.014], [0.671, 12.926, 0.764]], "Ga": [[12.303, 8.673, 11.091], [9.731, 3.91, 6.087], [7.494, 5.953, 8.056], [9.824, 0.381, 10.391], [11.767, 2.511, 12.726], [2.469, 1.868, 11.585], [10.886, 11.96, 7.589]], "Se": [[8.897, 8.297, 3.375], [4.214, 3.273, 10.618], [5.664, 10.75, 7.927], [6.93, 9.429, 11.796], [0.284, 7.519, 2.3], [2.116, 12.993, 10.756], [9.611, 2.342, 11.723], [1.942, 8.456, 6.896], [0.714, 9.644, 12.437], [11.272, 10.686, 9.796], [10.491, 8.114, 12.567], [10.181, 3.105, 3.851], [12.204, 1.027, 1.222], [7.685, 12.609, 10.242], [9.097, 10.708, 6.615], [7.95, 3.839, 9.089], [10.541, 0.887, 8.112], [8.752, 6.201, 5.933], [8.486, 7.814, 9.17], [5.145, 6.36, 7.744], [13.042, 7.049, 9.42], [6.507, 3.629, 2.406], [5.157, 1.411, 4.653], [11.913, 4.259, 7.102]], "Te": [[7.691, 5.49, 12.573], [10.678, 11.911, 3.326], [1.869, 5.754, 12.578], [6.272, 11.163, 4.391], [2.493, 3.402, 4.393], [0.002, 4.107, 3.465], [0.089, 2.768, 10.67], [11.662, 4.855, 0.528], [5.567, 6.501, 4.359], [4.266, 6.41, 0.357], [8.41, 0.616, 1.508], [9.2, 10.214, 1.74], [13.251, 11.671, 6.242], [3.449, 8.904, 10.249], [2.805, 2.245, 0.788], [4.588, 1.157, 8.08], [3.87, 10.815, 0.846]]}}, "structure_relaxed_by_dft": {"cubic_cell_side_angstrom": 13.36, "positions_angstrom": {"As": [[12.196, 12.427, 11.013], [6.986, 7.336, 2.472], [5.263, 0.637, 1.199], [4.48, 9.038, 12.358], [0.049, 7.098, 4.558], [6.694, 2.331, 0.118], [10.06, 5.956, 11.804], [11.583, 10.225, 4.513], [4.412, 6.77, 9.814], [12.495, 11.231, 13.191], [0.471, 0.37, 9.571], [7.967, 1.918, 3.484], [3.621, 7.91, 3.994], [5.128, 12.442, 12.64], [4.004, 10.078, 5.225], [1.307, 1.607, 5.962], [7.463, 11.93, 6.214], [3.307, 0.16, 6.398], [13.065, 10.409, 2.529], [2.234, 6.813, 5.775], [5.695, 2.78, 6.059], [7.865, 2.066, 7.086], [2.597, 5.175, 10.344], [8.152, 5.27, 1.73], [1.379, 12.256, 2.943], [11.021, 5.106, 9.075], [9.871, 7.072, 8.028], [7.473, 11.568, 12.798], [13.217, 0.353, 4.324], [5.343, 9.26, 7.111], [0.892, 13.023, 0.584]], "Ga": [[12.258, 8.474, 11.069], [9.57, 3.637, 6.182], [7.111, 5.468, 8.22], [9.998, 0.176, 10.535], [11.957, 2.676, 12.705], [2.707, 2.014, 11.723], [10.782, 11.74, 7.73]], "Se": [[9.216, 7.845, 3.313], [4.328, 3.697, 11.069], [5.737, 11.526, 7.85], [6.878, 9.233, 12.362], [0.738, 8.232, 2.534], [2.651, 13.26, 10.486], [9.854, 2.27, 11.641], [1.498, 8.707, 7.114], [0.6, 9.481, 12.423], [12.186, 10.584, 9.472], [10.186, 8.326, 12.21], [9.937, 3.11, 3.845], [12.581, 1.318, 1.224], [7.928, 12.359, 10.568], [9.131, 10.273, 6.904], [7.579, 3.311, 9.107], [10.61, 0.643, 8.251], [8.567, 5.93, 6.281], [7.962, 7.331, 9.478], [4.757, 5.701, 7.73], [12.889, 6.66, 9.618], [6.386, 3.615, 2.22], [5.079, 0.751, 4.842], [11.794, 4.181, 6.988]], "Te": [[7.554, 5.677, 12.587], [9.948, 11.959, 3.41], [1.803, 6.104, 12.719], [6.388, 10.529, 4.201], [2.436, 3.467, 4.495], [0.307, 4.739, 3.354], [0.31, 2.783, 10.664], [11.732, 5.128, 0.265], [5.712, 6.46, 4.561], [4.331, 6.701, 0.238], [8.939, 1.311, 1.011], [9.832, 9.722, 1.711], [13.06, 11.751, 6.08], [3.284, 9.057, 8.922], [2.973, 1.944, 0.983], [4.31, 1.856, 8.135], [3.911, 10.777, 0.878]]}}, "run_times": ["a learned potential's quench at 0.5 K/ps in LAMMPS, 4 melts to a run, 4 runs (399 to 401 atoms): 5,519 to 5,617 s each on 4 vCPUs (Intel Xeon).", "a learned potential's quench of 6 small cells in LAMMPS (79 atoms): 195 s on 4 vCPUs (AMD EPYC).", "r²SCAN-D3 relaxation, 6 runs (79 to 80 atoms): 218 to 857 s each on 16 vCPUs (Intel Xeon).", "r²SCAN-D3 single point, 6 runs (79 to 80 atoms): 14 to 30 s each on 16 vCPUs (Intel Xeon).", "HSE06 single point, 6 runs (79 to 80 atoms): 36 to 99 s each on 16 vCPUs (AMD EPYC, Intel Xeon)."]}